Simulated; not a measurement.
{"material": "I4/mcm Ta₂Ni(101) on I-42d CuGaS₂(101)", "family": "metals on semiconductors and insulators", "design": {"substrate": "CuGaS2", "film": "Ta2Ni", "fit": 1}, "method": "One abrupt interface between two stoichiometric slabs in vacuum, at 0 K, with the film strained to the substrate. Indices are on the axes of each space group's standard setting. Each crystal was relaxed beforehand in r²SCAN+rVV10 in VASP. The learned potential PET-MAD ranked its faces and endings, and with D3 chose the arrangement, and but for magnetic metals and some other magnets set the film's thinning and inner displacements and each slab's far face, which DFT holds as they are. r²SCAN+rVV10 in our DFT code (PAW, 480 eV, dipole correction) relaxed up to 6 Å on each side of the interface, and the same atoms of each slab alone, for up to three pairs of endings. The values are those of the pair with the highest work of separation less the cost of its two cuts, which is the potential's less what the bare slabs gain in DFT. Band edges are those of the unstrained bulk crystals in HSE06, plus any spin–orbit shift from r²SCAN in VASP, lined up by the atoms' potentials in each slab's middle, and followed to the interface along any field there.", "check_against_measurements": {"summary": "The barriers were compared with published measurements on 249 pairs, whatever face was measured and with a pair's two barriers related by its measured gap, and were 0.45 eV off for electrons and 0.53 for holes (root mean square), with the largest misses on wide gaps. Their differences between two substrates under one metal beat predicting none, though for electrons only narrowly without the gaps of over 5 eV, but those between two metals on one substrate didn't: they were 0.44 eV off against 0.38, though 70% of those measured at 0.2 eV or more had the right sign. The works were compared with those of 62 pairs, mostly from liquid drops on ceramics or glass and then raised by 28% (the median by which the solid metals' calculated surface energies exceed their liquids' measured surface tensions), and were 0.76 J/m² too high on average, most of all on nitrides, SiC and diamond, and their differences were worse than predicting none (1.04 against 0.54 J/m²). The dipole is unchecked. Where two metals' barriers were calculated to differ by 0.65 eV or more, the measured difference was typically a third of that, so a ranking of metals is the calculation's, and may not hold in real contacts. The 25 electron barriers that were calculated at 0.6 eV or less, with 1.5 eV or more for holes, were 0.5 eV too low on average. About a fifth of the library was added after this comparison: most of its magnets, ordered alloys and semimetals, every crystal of over 24 atoms, and those with Pr, Nd or a noble gas. Eleven electron barriers with those metals, seven of them Cr's, were then 0.77 eV off, or 0.43 without Cr on BN, which was 2.2 eV too low. Three more were stopped unfinished.", "properties": {"electron barrier": {"bar": "missed, with an error in a change of substrate of 0.63 eV, against a bar of 0.40 and 1.31 for predicting no change", "least_change_taken_as_resolved": "0.65 eV"}, "hole barrier": {"bar": "missed, with an error in a change of substrate of 0.80 eV, against a bar of 0.40 and 1.71 for predicting no change", "least_change_taken_as_resolved": "0.8 eV"}}, "failed": {"a barrier's change between two metals on one substrate": "an error of 0.44 eV, against a bar of 0.40 and 0.38 for predicting no change", "work of separation": "an error in a change of 1.04 J/m², against a bar of 0.45 and 0.54 for predicting no change"}}, "known_limit": "Against measurements of liquid metals on crystals with a gap, this method's works of separation did worse than predicting no change. They are those of ideal, clean faces, and can be many times the measured ones, above all on diamond, SiC and nitrides. Our DFT code often warns that a k-mesh, which is shifted off Γ, lacks the crystal's symmetry. For 107 bulk crystals with that warning, the HSE06 gaps were within 0.1 eV of VASP's. Its effect on the slabs is untested.", "warnings": ["Nothing tests how far the two crystals would react in time, or whether this interface could be grown. Other faces, endings or oxygen contents can give very different values."], "caution": "Some of these results are doubtful; see the notes after them.", "substrate": {"formula": "CuGaS2", "space_group": "I-42d", "lattice_lengths_A": [5.306, 5.306, 10.462], "face": "(101)", "cells_in_the_ending": 1, "outer_planes_before_relaxing": "Cu, S at 0.6 Å, Cu at 1.2 Å, S at 1.8 Å", "on_the_relaxed_bare_face": "each element's outermost atom lies at a depth of 0.0 Å for S, 0.5 Å for Cu and 2.0 Å for Ga", "hse06_gap_eV": 2.18, "r2scan_rvv10_gap_without_spin_orbit_coupling_eV": 1.28, "spin_orbit_coupling_included": true, "bare_ionisation_energy_eV": 5.91, "bare_electron_affinity_eV": 3.73}, "film": {"formula": "Ta2Ni", "space_group": "I4/mcm", "lattice_lengths_A": [6.167, 6.167, 4.831], "face": "(101)", "cells_in_the_ending": 1, "outer_planes_before_relaxing": "Ta, Ni at 0.3 Å, Ta at 0.7 Å, Ta at 1.9 Å", "on_the_relaxed_bare_face": "each element's outermost atom lies at a depth of 0.0 Å for Ta and 0.1 Å for Ni", "note": "The lattice lengths are the unstrained crystal's, and the bare levels the strained film's.", "bare_work_function_eV": 4.49}, "fit": "4 cells of Ta₂Ni(101) on 3 of CuGaS₂(101), with [11-1] along [1-3-1], in 93.4 Å² and 204 atoms; the film is strained by +0.1% and −3.5% in the plane and +1.4% along its normal", "values": {"electron_barrier_eV": 0.87, "hole_barrier_eV": 1.31, "work_of_separation_J_per_m2": 2.68, "shortest_distance_across_A": 2.15, "interface_dipole_eV": -0.11}, "standard_errors": {}, "definitions": {"electron_barrier_eV": "The substrate's conduction edge less the Fermi level.", "hole_barrier_eV": "The Fermi level less the substrate's valence edge.", "work_of_separation_J_per_m2": "The energy to part the interface into two relaxed slabs, with the film still strained.", "shortest_distance_across_A": "The shortest distance between an atom of the substrate and one of the film.", "interface_dipole_eV": "How far joining raises the film's levels against the substrate's, from where a common vacuum level puts them."}, "search": ["the learned potential PET-MAD, with D3's dispersion, relaxed 120 placings of 6 pairs of endings, and has a work of separation of 2.83 J/m² for this one", "CuGaS₂ ends, before relaxing and in one cell of its face, in Cu, S at 0.6 Å, Cu at 1.2 Å, S at 1.8 Å", "Ta₂Ni ends, before relaxing and in one cell of its face, in Ta, Ni at 0.3 Å, Ta at 0.7 Å, Ta at 1.9 Å"], "other_endings": ["in the same DFT with CuGaS₂ ending in S, Ga at 0.6 Å, S at 1.2 Å, Ga at 1.8 Å, which ranks 0.09 J/m² behind: electron barrier 0.73 eV, hole barrier 1.46 eV, dipole −0.15 eV and work of separation 2.59 J/m², with a bare ionisation energy of 6.10 eV for CuGaS₂ and Ni–S nearest across (its joined cell's furthest atom, of Ga, moved 2.04 Å; less sure, for a rearranged joined cell and the start of a reaction or of mixing)", "in the same DFT with CuGaS₂ ending in S, Ga at 0.6 Å, S at 1.2 Å, Ga at 1.8 Å and Ta₂Ni ending in Ni, Ta at 0.3 Å, Ta at 1.6 Å, Ni at 1.9 Å, which ranks 0.16 J/m² behind: electron barrier 1.19 eV, hole barrier 0.99 eV, dipole −1.10 eV and work of separation 2.84 J/m², with a bare ionisation energy of 6.10 eV for CuGaS₂, a bare work function of 4.01 eV for Ta₂Ni and Ni–S nearest across (its joined cell's furthest atom, of Ga, moved 2.16 Å; less sure, for a rearranged joined cell and the start of a reaction or of mixing)"], "bonding": "shortest distance across 2.15 Å (Ni–S, the film's atom first); contacts within 1.17 times their covalent radii and 0.7 Å of both atoms' shortest: Ni–S 2.1 per nm² at 2.15–2.31 Å, Ni–Cu 6.4 per nm² at 2.32–2.48 Å, Ta–S 9.6 per nm² at 2.43–3.18 Å, Ta–Cu 19.3 per nm² at 2.52–3.03 Å, Ta–Ga 1.1 per nm² at 3.01 Å", "structure": {"cell_A": [[7.958, 5.865, 0.0], [-7.958, 5.865, 0.0], [0.0, 0.0, 50.4]], "symbols": "S Ga S Ga S Cu S Cu S Ga S Ga S Cu S Cu S Ga S Ga S Cu S Cu S Ga S Ga S Cu S Cu S Ga S Ga S Cu S Cu S Ga S Ga S Cu S Cu S Ga S Ga S Cu S Cu S Ga S Ga S Cu S Cu S Ga S Ga S Cu S Cu S Ga S Ga S Cu S Cu S Ga S Ga S Cu S Cu S Ga S Ga S Cu S Cu S Ga S Ga S Cu S Cu S Ga S Ga S Cu S Cu S Ga S Ga S Cu S Cu Ta Ni Ta Ta Ni Ta Ta Ni Ta Ta Ni Ta Ta Ni Ta Ta Ni Ta Ta Ni Ta Ta Ni Ta Ta Ni Ta Ta Ni Ta Ta Ni Ta Ta Ni Ta Ta Ni Ta Ta Ni Ta Ta Ni Ta Ta Ni Ta Ta Ni Ta Ta Ni Ta Ta Ni Ta Ta Ni Ta Ta Ni Ta Ta Ni Ta Ta Ni Ta Ta Ni Ta Ta Ni Ta Ta Ni Ta Ta Ni Ta Ta Ni Ta", "substrate_atoms": 120, "positions_from_the_learned_potential_A": [[-6.63, 5.03, 7.28], [-0.38, 6.64, 8.4], [-1.39, 8.6, 8.27], [-0.01, 10.26, 8.96], [1.4, 6.24, 9.69], [2.75, 8.04, 10.15], [1.31, 9.74, 10.79], [-5.34, 5.65, 11.37], [-1.33, 7.43, 11.98], [-0.0, 9.2, 12.57], [-3.98, 5.1, 13.16], [2.65, 6.86, 13.75], [1.33, 8.63, 14.35], [-5.31, 4.53, 14.94], [-1.32, 6.3, 15.53], [-0.0, 8.06, 16.12], [-3.98, 3.96, 16.71], [-0.0, 11.6, 17.3], [1.32, 7.5, 17.89], [2.65, 9.26, 18.49], [-6.63, 5.17, 19.08], [-0.0, 6.93, 19.67], [-1.32, 8.7, 20.26], [-0.0, 10.46, 20.85], [1.33, 6.36, 21.44], [2.65, 8.13, 22.04], [1.32, 9.9, 22.63], [-5.31, 5.8, 23.22], [-1.33, 7.57, 23.81], [-0.0, 9.33, 24.4], [-3.97, 5.22, 25.01], [2.56, 7.08, 25.57], [1.23, 8.78, 26.28], [-5.34, 4.63, 26.73], [-1.25, 6.53, 27.38], [0.01, 8.37, 28.35], [-3.94, 4.15, 28.57], [-2.06, 6.3, 29.47], [2.11, 6.89, 29.85], [1.96, 9.38, 29.51], [3.98, 5.03, 7.28], [-5.69, 6.64, 8.4], [1.27, 2.74, 8.27], [2.64, 4.39, 8.96], [-3.9, 6.24, 9.69], [-2.55, 8.04, 10.15], [3.97, 3.87, 10.79], [5.27, 5.65, 11.37], [1.33, 1.57, 11.98], [2.65, 3.33, 12.57], [6.63, 5.1, 13.16], [-2.65, 6.86, 13.75], [-3.98, 8.63, 14.35], [5.31, 4.53, 14.94], [-6.63, 6.3, 15.53], [2.65, 2.2, 16.12], [-1.33, 9.83, 16.71], [2.65, 5.73, 17.3], [-3.98, 7.5, 17.89], [-2.65, 9.26, 18.49], [3.98, 5.17, 19.08], [-5.31, 6.93, 19.67], [1.33, 2.83, 20.26], [2.65, 4.6, 20.85], [-3.98, 6.36, 21.44], [-2.65, 8.13, 22.04], [3.98, 4.03, 22.63], [5.31, 5.8, 23.22], [1.33, 1.7, 23.81], [2.65, 3.47, 24.4], [6.67, 5.26, 24.95], [-2.59, 6.93, 25.6], [-3.92, 8.74, 26.08], [5.24, 4.74, 26.63], [-6.63, 6.4, 27.36], [2.69, 2.28, 27.77], [-1.44, 10.31, 28.47], [0.46, 11.39, 29.34], [-3.95, 8.02, 29.69], [-1.43, 8.99, 30.36], [-1.33, 5.03, 7.28], [4.92, 6.64, 8.4], [3.92, 8.6, 8.27], [-2.66, 4.39, 8.96], [6.71, 6.24, 9.69], [0.1, 2.17, 10.15], [-1.34, 3.87, 10.79], [-0.03, 5.65, 11.37], [3.98, 7.43, 11.98], [-2.65, 3.33, 12.57], [1.32, 5.1, 13.16], [-0.0, 1.0, 13.75], [-1.33, 2.77, 14.35], [-0.0, 4.53, 14.94], [3.98, 6.3, 15.53], [-2.65, 2.2, 16.12], [1.33, 3.96, 16.71], [-2.65, 5.73, 17.3], [-1.33, 1.63, 17.89], [-0.0, 3.4, 18.49], [-1.33, 5.17, 19.08], [5.31, 6.93, 19.67], [3.98, 8.7, 20.26], [-2.65, 4.6, 20.85], [6.63, 6.36, 21.44], [-0.0, 2.27, 22.04], [-1.33, 4.03, 22.63], [-0.0, 5.8, 23.22], [3.98, 7.57, 23.81], [-2.65, 3.47, 24.4], [1.34, 5.24, 24.99], [0.0, 1.17, 25.6], [-1.31, 2.94, 26.16], [-0.0, 4.73, 26.77], [3.97, 6.48, 27.29], [-2.61, 2.33, 27.93], [1.49, 4.08, 28.45], [3.7, 5.3, 29.37], [-1.19, 1.73, 29.63], [0.26, 4.5, 30.28], [-2.93, 8.32, 43.12], [-1.32, 6.39, 42.96], [0.26, 8.37, 42.51], [-1.24, 10.26, 41.36], [-1.67, 4.93, 41.01], [-2.0, 7.39, 40.69], [0.27, 8.36, 39.46], [-0.03, 10.85, 39.11], [-0.46, 5.53, 38.76], [-1.98, 7.43, 37.54], [-0.42, 9.44, 37.2], [1.24, 7.52, 36.85], [-0.46, 5.55, 35.65], [-0.78, 8.03, 35.28], [0.76, 10.06, 34.93], [1.26, 7.55, 33.7], [-1.15, 6.61, 33.38], [-1.51, 9.09, 33.02], [0.77, 10.07, 31.84], [-1.6, 5.17, 31.51], [0.04, 7.07, 31.16], [-6.91, 5.39, 43.12], [2.66, 9.33, 42.96], [-3.72, 5.44, 42.51], [-5.22, 7.33, 41.36], [2.31, 7.87, 41.01], [-5.98, 4.46, 40.69], [-3.71, 5.43, 39.46], [-4.01, 7.92, 39.11], [3.52, 8.46, 38.76], [-5.96, 4.49, 37.54], [-4.4, 6.5, 37.2], [-2.74, 4.59, 36.85], [3.52, 8.48, 35.64], [-4.77, 5.1, 35.29], [-3.2, 7.13, 34.95], [-2.73, 4.62, 33.75], [2.8, 9.57, 33.36], [-5.47, 6.2, 33.07], [-3.19, 7.11, 31.87], [2.53, 8.2, 31.48], [-4.0, 4.38, 31.17], [3.04, 6.85, 43.12], [4.65, 4.93, 42.96], [6.23, 6.9, 42.51], [-3.23, 2.93, 41.36], [4.3, 3.47, 41.01], [3.97, 5.92, 40.69], [6.24, 6.89, 39.46], [-2.02, 3.52, 39.11], [5.51, 4.06, 38.76], [3.99, 5.96, 37.54], [-2.41, 2.1, 37.2], [7.21, 6.06, 36.85], [5.51, 4.08, 35.62], [5.2, 6.55, 35.27], [-1.21, 2.7, 34.96], [7.2, 6.08, 33.63], [4.81, 5.13, 33.3], [4.49, 7.65, 33.09], [-1.25, 2.74, 31.87], [4.37, 3.78, 31.23], [5.97, 5.7, 31.05], [-0.94, 3.92, 43.12], [0.67, 1.99, 42.96], [2.25, 3.97, 42.51], [0.75, 5.86, 41.36], [0.32, 0.54, 41.01], [-0.01, 2.99, 40.69], [2.26, 3.96, 39.46], [1.96, 6.45, 39.11], [1.53, 1.13, 38.76], [0.01, 3.03, 37.54], [1.57, 5.04, 37.2], [3.23, 3.13, 36.85], [1.52, 1.15, 35.63], [1.22, 3.63, 35.28], [2.77, 5.64, 34.94], [3.24, 3.15, 33.65], [0.79, 2.22, 33.34], [0.51, 4.71, 33.06], [2.8, 5.65, 31.89], [0.55, 0.8, 31.42], [2.02, 2.75, 31.16]], "relaxed_positions_A": [[-6.63, 5.03, 7.28], [-0.38, 6.64, 8.4], [-1.39, 8.6, 8.27], [-0.01, 10.26, 8.96], [1.4, 6.24, 9.69], [2.75, 8.04, 10.15], [1.31, 9.74, 10.79], [-5.34, 5.65, 11.37], [-1.33, 7.43, 11.98], [0.0, 9.2, 12.57], [-3.98, 5.1, 13.16], [2.65, 6.86, 13.75], [1.33, 8.63, 14.35], [-5.31, 4.53, 14.94], [-1.32, 6.3, 15.53], [0.0, 8.06, 16.12], [-3.98, 3.96, 16.71], [0.0, 11.6, 17.3], [1.32, 7.5, 17.89], [2.65, 9.26, 18.49], [-6.63, 5.17, 19.08], [0.0, 6.93, 19.67], [-1.32, 8.7, 20.26], [0.0, 10.46, 20.85], [1.33, 6.36, 21.44], [2.65, 8.13, 22.04], [1.32, 9.9, 22.63], [-5.31, 5.8, 23.22], [-1.33, 7.57, 23.81], [0.0, 9.33, 24.4], [-3.99, 5.21, 25.0], [2.57, 7.06, 25.59], [1.22, 8.75, 26.27], [-5.35, 4.6, 26.74], [-1.3, 6.48, 27.35], [-0.01, 8.25, 28.37], [-3.97, 4.12, 28.58], [-1.95, 6.24, 29.5], [2.13, 6.87, 29.89], [1.81, 9.48, 29.59], [3.98, 5.03, 7.28], [-5.69, 6.64, 8.4], [1.27, 2.74, 8.27], [2.64, 4.39, 8.96], [-3.9, 6.24, 9.69], [-2.55, 8.04, 10.15], [3.97, 3.87, 10.79], [5.27, 5.65, 11.37], [1.33, 1.57, 11.98], [2.65, 3.33, 12.57], [6.63, 5.1, 13.16], [-2.65, 6.86, 13.75], [-3.98, 8.63, 14.35], [5.31, 4.53, 14.94], [-6.63, 6.3, 15.53], [2.65, 2.2, 16.12], [-1.33, 9.83, 16.71], [2.65, 5.73, 17.3], [-3.98, 7.5, 17.89], [-2.65, 9.26, 18.49], [3.98, 5.17, 19.08], [-5.31, 6.93, 19.67], [1.33, 2.83, 20.26], [2.65, 4.6, 20.85], [-3.98, 6.36, 21.44], [-2.65, 8.13, 22.04], [3.98, 4.03, 22.63], [5.31, 5.8, 23.22], [1.33, 1.7, 23.81], [2.65, 3.47, 24.4], [6.67, 5.25, 24.95], [-2.63, 6.95, 25.57], [-3.92, 8.75, 26.08], [5.27, 4.73, 26.65], [-6.61, 6.4, 27.36], [2.69, 2.3, 27.8], [-1.4, 10.27, 28.47], [0.37, 11.53, 29.35], [-4.04, 7.99, 29.76], [-1.46, 8.98, 30.37], [-1.33, 5.03, 7.28], [4.92, 6.64, 8.4], [3.92, 8.6, 8.27], [-2.66, 4.39, 8.96], [6.71, 6.24, 9.69], [0.1, 2.17, 10.15], [-1.34, 3.87, 10.79], [-0.03, 5.65, 11.37], [3.98, 7.43, 11.98], [-2.65, 3.33, 12.57], [1.32, 5.1, 13.16], [0.0, 1.0, 13.75], [-1.33, 2.77, 14.35], [0.0, 4.53, 14.94], [3.98, 6.3, 15.53], [-2.65, 2.2, 16.12], [1.33, 3.96, 16.71], [-2.65, 5.73, 17.3], [-1.33, 1.63, 17.89], [0.0, 3.4, 18.49], [-1.33, 5.17, 19.08], [5.31, 6.93, 19.67], [3.98, 8.7, 20.26], [-2.65, 4.6, 20.85], [6.63, 6.36, 21.44], [0.0, 2.27, 22.04], [-1.33, 4.03, 22.63], [0.0, 5.8, 23.22], [3.98, 7.57, 23.81], [-2.65, 3.47, 24.4], [1.33, 5.24, 24.99], [0.01, 1.14, 25.61], [-1.32, 2.91, 26.15], [-0.03, 4.7, 26.76], [3.97, 6.45, 27.31], [-2.62, 2.32, 27.94], [1.44, 4.09, 28.42], [3.75, 5.3, 29.4], [-1.19, 1.72, 29.64], [0.45, 4.62, 30.39], [-2.91, 8.27, 43.2], [-1.3, 6.34, 43.04], [0.28, 8.31, 42.59], [-1.22, 10.2, 41.44], [-1.65, 4.88, 41.09], [-1.98, 7.34, 40.77], [0.3, 8.31, 39.54], [-0.01, 10.8, 39.19], [-0.44, 5.47, 38.84], [-1.95, 7.37, 37.62], [-0.4, 9.38, 37.28], [1.26, 7.47, 36.93], [-0.43, 5.52, 35.7], [-0.75, 8.02, 35.34], [0.77, 10.05, 34.99], [1.29, 7.55, 33.73], [-1.12, 6.62, 33.44], [-1.49, 9.11, 33.07], [0.8, 10.1, 31.92], [-1.57, 5.19, 31.53], [0.08, 7.16, 31.18], [-6.89, 5.33, 43.2], [2.68, 9.27, 43.04], [-3.7, 5.38, 42.59], [-5.2, 7.27, 41.44], [2.33, 7.81, 41.09], [-5.96, 4.4, 40.77], [-3.68, 5.37, 39.54], [-3.99, 7.86, 39.19], [3.54, 8.41, 38.84], [-5.93, 4.44, 37.62], [-4.38, 6.45, 37.28], [-2.72, 4.54, 36.93], [3.54, 8.46, 35.71], [-4.75, 5.08, 35.35], [-3.18, 7.12, 35.01], [-2.73, 4.62, 33.76], [2.84, 9.56, 33.43], [-5.45, 6.21, 33.15], [-3.14, 7.12, 31.92], [2.6, 8.23, 31.5], [-4.14, 4.54, 31.18], [3.06, 6.8, 43.2], [4.67, 4.87, 43.04], [6.25, 6.85, 42.59], [-3.21, 2.87, 41.44], [4.32, 3.41, 41.09], [3.99, 5.87, 40.77], [6.26, 6.84, 39.54], [-2.0, 3.46, 39.19], [5.53, 4.01, 38.84], [4.01, 5.91, 37.62], [-2.39, 2.05, 37.28], [7.23, 6.0, 36.93], [5.53, 4.06, 35.71], [5.21, 6.53, 35.33], [-1.2, 2.72, 35.01], [7.23, 6.1, 33.69], [4.84, 5.14, 33.37], [4.52, 7.67, 33.12], [-1.22, 2.78, 31.87], [4.37, 3.8, 31.28], [5.99, 5.71, 31.09], [-0.92, 3.87, 43.2], [0.69, 1.94, 43.04], [2.27, 3.92, 42.59], [0.77, 5.81, 41.44], [0.34, 0.48, 41.09], [0.01, 2.94, 40.77], [2.29, 3.91, 39.54], [1.98, 6.4, 39.19], [1.55, 1.08, 38.84], [0.03, 2.97, 37.62], [1.59, 4.98, 37.28], [3.25, 3.07, 36.93], [1.55, 1.14, 35.72], [1.24, 3.61, 35.33], [2.79, 5.63, 35.0], [3.28, 3.14, 33.7], [0.82, 2.23, 33.41], [0.54, 4.73, 33.1], [2.84, 5.67, 31.93], [0.54, 0.81, 31.49], [2.0, 2.7, 31.22]], "largest_force_eV_per_A": 0.051}, "notes_on_the_results": {"warnings": ["The joined cell has rearranged, moving an atom of Cu in CuGaS₂ by 1.3 Å, and another search could end elsewhere."]}, "run_times": ["structure search with the learned potential PET-MAD and D3 (204 atoms): 778 s on 16 vCPUs (AMD EPYC).", "r²SCAN+rVV10 potentials and edges of a bulk crystal in our DFT code (8 atoms): 7 s on 16 vCPUs (AMD EPYC).", "HSE06 band edges of a bulk crystal in our DFT code (8 atoms): 11 s on 16 vCPUs (AMD EPYC).", "r²SCAN+rVV10 relaxation of a slab in our DFT code, 7 runs (84 to 204 atoms): 101 to 2,539 s each on 16 vCPUs (Intel Xeon).", "r²SCAN+rVV10 single point of a slab in our DFT code, 3 runs (204 atoms): 496 to 687 s each on 60 vCPUs (AMD EPYC, Intel Xeon).", "r²SCAN+rVV10 single point of a slab in our DFT code, 4 runs (84 to 120 atoms): 162 to 325 s each on 16 vCPUs (Intel Xeon)."]}